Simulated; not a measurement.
{"material": "Pnma Ca₂Ge(100) on P-3m1 ZrSe₂(0001)", "family": "junctions of semiconductors and insulators", "design": {"substrate": "ZrSe2", "film": "Ca2Ge", "fit": 1}, "method": "One abrupt interface between two stoichiometric slabs in vacuum, at 0 K, with the film strained to the substrate. Indices are on the axes of each space group's standard setting. Each crystal was relaxed beforehand in r²SCAN+rVV10 in VASP. The learned potential PET-MAD ranked its faces and endings, and with D3 chose the arrangement, and but for magnetic metals and some other magnets set the film's thinning and inner displacements and each slab's far face, which DFT holds as they are. r²SCAN+rVV10 in our DFT code (PAW, 480 eV, dipole correction) relaxed up to 6 Å on each side of the interface, and the same atoms of each slab alone, for up to three pairs of endings. The values are those of the pair with the highest work of separation less the cost of its two cuts, which is the potential's less what the bare slabs gain in DFT. Band edges are those of the unstrained bulk crystals in HSE06, plus any spin–orbit shift from r²SCAN in VASP, lined up by the atoms' potentials in each slab's middle, and followed to the interface along any field there.", "check_against_measurements": {"summary": "The valence offsets were compared with published measurements on 103 pairs, whatever face was measured, and the conduction offsets on 40, many of them derived from measured gaps. They were 0.91 and 0.93 eV off (root mean square). Half of the valence offsets were within 0.38 eV, but 19 missed by over 1 eV, and the worst by 3.9 eV. Sorted afterwards, those with a face that is said to be made neutral by a partly filled plane, or with a warning of a field, did no better than predicting no change, and those with a gap of over 6 eV were about 1.2 eV off. The work and the dipole are unchecked. About a fifth of the library was added after this comparison: most of its magnets, ordered alloys and semimetals, every crystal of over 24 atoms, and those with Pr, Nd or a noble gas.", "properties": {"valence offset": {"bar": "missed, with a mean error in a change of 0.92 eV, against a bar of 0.35 and 1.76 for predicting no change", "least_change_taken_as_resolved": "0.95 eV"}, "conduction offset": {"bar": "missed, with a mean error in a change of 0.70 eV, against a bar of 0.35 and 1.42 for predicting no change", "least_change_taken_as_resolved": "0.95 eV"}}}, "warnings": ["Nothing tests how far the two crystals would react in time, or whether this interface could be grown. Other faces, endings or oxygen contents can give very different values."], "caution": "Some of these results are doubtful; see the notes after them.", "substrate": {"formula": "ZrSe2", "space_group": "P-3m1", "lattice_lengths_A": [3.796, 3.796, 6.192], "face": "(0001)", "cells_in_the_ending": 1, "outer_planes_before_relaxing": "Se, Zr at 1.6 Å", "on_the_relaxed_bare_face": "each element's outermost atom lies at a depth of 0.0 Å for Se and 1.6 Å for Zr", "hse06_gap_eV": 0.85, "r2scan_rvv10_gap_without_spin_orbit_coupling_eV": 0.6, "spin_orbit_coupling_included": true, "bare_ionisation_energy_eV": 5.94, "bare_electron_affinity_eV": 5.1}, "film": {"formula": "Ca2Ge", "space_group": "Pnma", "lattice_lengths_A": [7.615, 4.823, 8.999], "face": "(100)", "cells_in_the_ending": 1, "outer_planes_before_relaxing": "Ca, Ca at 1.0 Å, Ge₂ at 1.8 Å, Ca at 2.5 Å (the cut goes through a plane of Ca₂, and leaves it partly filled, with Ca)", "on_the_relaxed_bare_face": "each element's outermost atom lies at a depth of 0.0 Å for Ca and 1.1 Å for Ge", "note": "The lattice lengths are the unstrained crystal's, and the bare levels the strained film's.", "hse06_gap_eV": 0.69, "r2scan_rvv10_gap_without_spin_orbit_coupling_eV": 0.56, "spin_orbit_coupling_included": true, "bare_ionisation_energy_eV": 2.48, "bare_electron_affinity_eV": 1.78}, "fit": "2 cells of Ca₂Ge(100) on 7 of ZrSe₂(0001), with [010] along [5-4-10], in 87.3 Å² and 156 atoms; the film is strained by +4.1% and −3.4% in the plane and −0.2% along its normal", "values": {"valence_offset_eV": 0.64, "conduction_offset_eV": 0.49, "work_of_separation_J_per_m2": 1.07, "shortest_distance_across_A": 2.85, "interface_dipole_eV": -2.82, "alignment": "staggered (type II), with the lower conduction edge in ZrSe₂ and the higher valence edge in Ca₂Ge"}, "standard_errors": {"valence_offset_eV": 0.2, "conduction_offset_eV": 0.2, "interface_dipole_eV": 0.2}, "definitions": {"valence_offset_eV": "The film's valence edge less the substrate's.", "conduction_offset_eV": "The film's conduction edge less the substrate's.", "work_of_separation_J_per_m2": "The energy to part the interface into two relaxed slabs, with the film still strained.", "shortest_distance_across_A": "The shortest distance between an atom of the substrate and one of the film.", "interface_dipole_eV": "How far joining raises the film's levels against the substrate's, from where a common vacuum level puts them.", "standard_errors": "Rough allowances for tied endings, a field in a slab, charge in r²SCAN's bands or a semimetal's gap on the k-mesh. They aren't statistical, and leave out the method's own error."}, "search": ["the learned potential PET-MAD, with D3's dispersion, relaxed 32 placings, and has a work of separation of 1.23 J/m² for this one", "ZrSe₂ ends, before relaxing and in one cell of its face, in Se, Zr at 1.6 Å", "Ca₂Ge ends, before relaxing and in one cell of its face, in Ca, Ca at 1.0 Å, Ge₂ at 1.8 Å, Ca at 2.5 Å (the cut goes through a plane of Ca₂, and leaves it partly filled, with Ca)"], "other_endings": [], "bonding": "shortest distance across 2.85 Å (Ca–Se, the film's atom first); contacts within 1.17 times their covalent radii and 0.7 Å of both atoms' shortest: Ca–Se 13.7 per nm² at 2.85–3.27 Å", "structure": {"cell_A": [[-1.898, 9.862, 0.0], [-7.592, -6.575, 0.0], [0.0, 0.0, 60.48]], "symbols": "Se Zr Se Se Zr Se Se Zr Se Se Zr Se Se Zr Se Se Zr Se Se Zr Se Se Zr Se Se Zr Se Se Zr Se Se Zr Se Se Zr Se Se Zr Se Se Zr Se Se Zr Se Se Zr Se Se Zr Se Se Zr Se Se Zr Se Se Zr Se Se Zr Se Se Zr Se Se Zr Se Se Zr Se Se Zr Se Se Zr Se Se Zr Se Se Zr Se Ca Ca Ge Ge Ca Ca Ca Ca Ge Ge Ca Ca Ca Ca Ge Ge Ca Ca Ca Ca Ge Ge Ca Ca Ca Ca Ge Ge Ca Ca Ca Ca Ge Ge Ca Ca Ca Ca Ge Ge Ca Ca Ca Ca Ge Ge Ca Ca Ca Ca Ge Ge Ca Ca Ca Ca Ge Ge Ca Ca Ca Ca Ge Ge Ca Ca Ca Ca Ge Ge Ca Ca", "substrate_atoms": 84, "positions_from_the_learned_potential_A": [[-3.79, -2.19, 7.4], [-5.7, -3.3, 8.97], [-5.7, -1.09, 10.52], [-3.8, -2.19, 13.54], [-5.69, -3.29, 15.11], [-5.69, -1.1, 16.68], [-3.8, -2.19, 19.73], [-5.69, -3.29, 21.3], [-5.69, -1.1, 22.87], [-3.78, -2.22, 25.86], [-5.69, -3.32, 27.4], [-5.62, -1.1, 29.01], [-5.69, 1.1, 7.4], [-7.6, -0.01, 8.97], [-7.59, 2.19, 10.52], [-5.69, 1.1, 13.54], [-7.59, -0.0, 15.11], [-7.59, 2.19, 16.68], [-5.69, 1.1, 19.73], [-7.59, -0.0, 21.3], [-7.59, 2.19, 22.87], [-5.67, 1.09, 25.84], [-7.58, 0.0, 27.35], [-7.6, 2.13, 29.07], [-1.9, 1.1, 7.4], [-3.8, -0.01, 8.97], [-3.8, 2.19, 10.52], [-1.9, 1.1, 13.54], [-3.8, -0.0, 15.11], [-3.8, 2.19, 16.68], [-1.9, 1.1, 19.73], [-3.8, -0.0, 21.3], [-3.8, 2.19, 22.87], [-1.86, 1.08, 25.83], [-3.74, -0.02, 27.37], [-3.76, 2.16, 29.05], [-3.79, 4.38, 7.4], [-5.7, 3.28, 8.97], [-5.7, 5.48, 10.52], [-3.8, 4.38, 13.54], [-5.69, 3.29, 15.11], [-5.69, 5.48, 16.68], [-3.8, 4.38, 19.73], [-5.69, 3.29, 21.3], [-5.69, 5.48, 22.87], [-3.8, 4.37, 25.89], [-5.68, 3.25, 27.4], [-5.7, 5.47, 29.09], [-7.59, 4.38, 7.4], [-1.9, 9.85, 8.97], [-7.59, -4.38, 10.52], [-7.59, 4.38, 13.54], [0.0, 0.0, 15.11], [-7.59, -4.38, 16.68], [-7.59, 4.38, 19.73], [0.0, 0.0, 21.3], [-7.59, -4.38, 22.87], [-7.58, 4.35, 25.88], [-1.91, 9.84, 27.41], [-7.62, -4.36, 29.04], [-7.59, -2.19, 7.4], [-1.9, 3.28, 8.97], [-1.9, 5.48, 10.52], [-7.59, -2.19, 13.54], [-1.9, 3.29, 15.11], [-1.9, 5.48, 16.68], [-7.59, -2.19, 19.73], [-1.9, 3.29, 21.3], [-1.9, 5.48, 22.87], [-7.56, -2.21, 25.84], [-1.86, 3.27, 27.37], [-1.86, 5.46, 29.02], [-1.9, 7.67, 7.4], [-3.8, 6.57, 8.97], [-1.9, -1.09, 10.52], [-1.9, 7.67, 13.54], [-3.8, 6.57, 15.11], [-1.9, -1.1, 16.68], [-1.9, 7.67, 19.73], [-3.8, 6.57, 21.3], [-1.9, -1.1, 22.87], [-1.91, 7.66, 25.86], [-3.79, 6.59, 27.42], [-1.89, -1.11, 29.07], [-3.3, 7.89, 53.08], [-4.93, -2.64, 52.53], [-4.52, 5.11, 52.0], [-7.51, -3.14, 51.42], [-1.71, 5.65, 50.89], [-6.96, 4.64, 49.96], [-4.31, 7.71, 49.62], [-7.57, -3.15, 48.48], [-1.94, 5.61, 47.9], [-4.78, -2.61, 47.79], [-4.73, 5.07, 47.13], [-8.11, 4.41, 46.07], [-3.18, 7.93, 45.82], [-4.65, -2.59, 44.75], [-4.6, 5.09, 44.09], [-7.44, -3.13, 43.99], [-1.8, 5.62, 43.33], [-6.97, 4.64, 42.27], [-4.31, 7.7, 42.02], [-7.58, -3.15, 40.95], [-1.94, 5.61, 40.3], [-4.78, -2.61, 40.18], [-4.73, 5.07, 39.53], [-8.11, 4.41, 38.47], [-3.18, 7.93, 38.21], [-4.65, -2.59, 37.15], [-4.6, 5.09, 36.49], [-7.45, -3.13, 36.51], [-1.79, 5.63, 35.85], [-6.71, 4.74, 34.42], [-4.3, 7.62, 34.07], [-7.75, -3.2, 33.3], [-2.01, 5.66, 33.0], [-4.96, -2.59, 32.58], [-3.83, 4.35, 31.09], [-7.77, 4.37, 31.03], [-2.35, 2.96, 53.08], [-5.88, 2.29, 52.53], [-3.57, 0.18, 52.0], [-8.46, 1.8, 51.42], [-0.76, 0.72, 50.89], [-6.01, -0.29, 49.96], [-3.36, 2.77, 49.62], [-8.52, 1.78, 48.48], [-0.99, 0.67, 47.9], [-5.73, 2.32, 47.79], [-3.78, 0.14, 47.13], [-7.16, -0.52, 46.07], [-2.23, 3.0, 45.82], [-5.6, 2.34, 44.75], [-3.65, 0.16, 44.09], [-8.39, 1.8, 43.99], [-0.85, 0.69, 43.33], [-6.02, -0.29, 42.27], [-3.36, 2.76, 42.02], [-8.53, 1.78, 40.95], [-0.99, 0.67, 40.3], [-5.73, 2.32, 40.18], [-3.78, 0.14, 39.53], [-7.16, -0.52, 38.47], [-2.23, 3.0, 38.21], [-5.6, 2.34, 37.15], [-3.65, 0.16, 36.49], [-8.4, 1.8, 36.61], [-0.83, 0.69, 35.81], [-5.87, -0.32, 34.48], [-3.38, 2.68, 34.34], [-8.59, 1.84, 33.59], [-1.09, 0.64, 32.9], [-5.8, 2.27, 32.6], [-3.6, 0.09, 31.3], [-7.39, -0.23, 31.08]], "relaxed_positions_A": [[-3.79, -2.19, 7.4], [-5.7, -3.3, 8.97], [-5.7, -1.09, 10.52], [-3.8, -2.19, 13.54], [-5.69, -3.29, 15.11], [-5.69, -1.1, 16.68], [-3.8, -2.19, 19.73], [-5.69, -3.29, 21.3], [-5.69, -1.1, 22.87], [-3.79, -2.21, 25.88], [-5.71, -3.32, 27.41], [-5.62, -1.12, 29.03], [-5.69, 1.1, 7.4], [-7.6, -0.01, 8.97], [-7.59, 2.19, 10.52], [-5.69, 1.1, 13.54], [-7.59, 0.0, 15.11], [-7.59, 2.19, 16.68], [-5.69, 1.1, 19.73], [-7.59, 0.0, 21.3], [-7.59, 2.19, 22.87], [-5.68, 1.1, 25.87], [-7.59, -0.01, 27.37], [-7.58, 2.13, 29.07], [-1.9, 1.1, 7.4], [-3.8, -0.01, 8.97], [-3.8, 2.19, 10.52], [-1.9, 1.1, 13.54], [-3.8, 0.0, 15.11], [-3.8, 2.19, 16.68], [-1.9, 1.1, 19.73], [-3.8, 0.0, 21.3], [-3.8, 2.19, 22.87], [-1.87, 1.09, 25.86], [-3.75, -0.02, 27.38], [-3.77, 2.16, 29.07], [-3.79, 4.38, 7.4], [-5.7, 3.28, 8.97], [-5.7, 5.48, 10.52], [-3.8, 4.38, 13.54], [-5.69, 3.29, 15.11], [-5.69, 5.48, 16.68], [-3.8, 4.38, 19.73], [-5.69, 3.29, 21.3], [-5.69, 5.48, 22.87], [-3.79, 4.38, 25.9], [-5.68, 3.27, 27.44], [-5.71, 5.49, 29.11], [-7.59, 4.38, 7.4], [-1.9, 9.85, 8.97], [-7.59, -4.38, 10.52], [-7.59, 4.38, 13.54], [0.0, 0.0, 15.11], [-7.59, -4.38, 16.68], [-7.59, 4.38, 19.73], [0.0, 0.0, 21.3], [-7.59, -4.38, 22.87], [-7.59, 4.36, 25.9], [-1.91, 9.84, 27.45], [-7.62, -4.36, 29.06], [-7.59, -2.19, 7.4], [-1.9, 3.28, 8.97], [-1.9, 5.48, 10.52], [-7.59, -2.19, 13.54], [-1.9, 3.29, 15.11], [-1.9, 5.48, 16.68], [-7.59, -2.19, 19.73], [-1.9, 3.29, 21.3], [-1.9, 5.48, 22.87], [-7.57, -2.2, 25.85], [-1.88, 3.28, 27.41], [-1.86, 5.47, 29.05], [-1.9, 7.67, 7.4], [-3.8, 6.57, 8.97], [-1.9, -1.09, 10.52], [-1.9, 7.67, 13.54], [-3.8, 6.57, 15.11], [-1.9, -1.1, 16.68], [-1.9, 7.67, 19.73], [-3.8, 6.57, 21.3], [-1.9, -1.1, 22.87], [-1.91, 7.66, 25.87], [-3.79, 6.58, 27.45], [-1.89, -1.1, 29.08], [-3.29, 7.89, 53.06], [-4.91, -2.65, 52.52], [-4.51, 5.11, 51.99], [-7.49, -3.14, 51.4], [-1.7, 5.65, 50.88], [-6.94, 4.64, 49.95], [-4.3, 7.71, 49.61], [-7.56, -3.15, 48.47], [-1.92, 5.61, 47.88], [-4.77, -2.61, 47.77], [-4.72, 5.07, 47.12], [-8.09, 4.41, 46.05], [-3.16, 7.93, 45.8], [-4.64, -2.59, 44.73], [-4.58, 5.09, 44.08], [-7.43, -3.13, 43.98], [-1.79, 5.62, 43.32], [-6.95, 4.64, 42.25], [-4.29, 7.7, 42.0], [-7.56, -3.15, 40.93], [-1.92, 5.61, 40.28], [-4.77, -2.61, 40.17], [-4.72, 5.07, 39.52], [-8.09, 4.41, 38.45], [-3.16, 7.93, 38.2], [-4.64, -2.59, 37.13], [-4.58, 5.09, 36.48], [-7.42, -3.12, 36.42], [-1.8, 5.64, 35.87], [-6.76, 4.71, 34.47], [-4.29, 7.61, 34.11], [-7.78, -3.22, 33.24], [-2.01, 5.65, 33.0], [-4.98, -2.61, 32.63], [-3.84, 4.37, 31.07], [-7.74, 4.36, 31.03], [-2.34, 2.96, 53.06], [-5.86, 2.29, 52.52], [-3.56, 0.18, 51.99], [-8.44, 1.8, 51.4], [-0.75, 0.72, 50.88], [-5.99, -0.29, 49.95], [-3.35, 2.77, 49.61], [-8.51, 1.78, 48.47], [-0.97, 0.67, 47.88], [-5.72, 2.32, 47.77], [-3.77, 0.14, 47.12], [-7.14, -0.52, 46.05], [-2.21, 3.0, 45.8], [-5.59, 2.34, 44.73], [-3.63, 0.16, 44.08], [-8.38, 1.8, 43.98], [-0.84, 0.69, 43.32], [-6.01, -0.29, 42.25], [-3.34, 2.76, 42.0], [-8.51, 1.78, 40.93], [-0.97, 0.67, 40.28], [-5.72, 2.32, 40.17], [-3.77, 0.14, 39.52], [-7.14, -0.52, 38.45], [-2.21, 3.0, 38.2], [-5.59, 2.34, 37.13], [-3.63, 0.16, 36.48], [-8.37, 1.8, 36.58], [-0.83, 0.68, 35.83], [-5.9, -0.3, 34.5], [-3.38, 2.7, 34.33], [-8.6, 1.82, 33.58], [-1.11, 0.6, 32.92], [-5.81, 2.26, 32.59], [-3.61, 0.08, 31.32], [-7.4, -0.2, 31.07]], "largest_force_eV_per_A": 0.04}, "notes_on_the_results": {"warnings": ["Ca₂Ge's bare levels, and so the dipole, are those of its partly filled plane, and may be far from a real surface's. So may the line-up, where the crystals hardly bond.", "In r²SCAN's narrower gaps the two crystals' bands overlap, so charge that passes between them may make the offsets too small.", "The joined cell has rearranged, moving an atom of Ca in Ca₂Ge by 1.4 Å, and another search could end elsewhere."]}, "run_times": ["structure search with the learned potential PET-MAD and D3 (156 atoms): 201 s on 16 vCPUs (AMD EPYC).", "r²SCAN+rVV10 potentials and edges of a bulk crystal in our DFT code, 2 runs (3 to 12 atoms): 6 s each on 16 vCPUs (AMD EPYC).", "HSE06 band edges of a bulk crystal in our DFT code, 2 runs (3 to 12 atoms): 7 to 10 s each on 16 vCPUs (AMD EPYC).", "r²SCAN+rVV10 relaxation of a slab in our DFT code, 3 runs (72 to 156 atoms): 43 to 516 s each on 16 vCPUs (AMD EPYC, Intel Xeon).", "r²SCAN+rVV10 single point of a slab in our DFT code (156 atoms): 588 s on 60 vCPUs (Intel Xeon).", "r²SCAN+rVV10 single point of a slab in our DFT code, 2 runs (72 to 84 atoms): 83 to 120 s each on 16 vCPUs (AMD EPYC)."]}